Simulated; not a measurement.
{"formula": "RaBe(PO4)F", "space_group": "Cc", "property": "orbital make-up of the electronic states", "method": {"name": "r²SCAN, with Löwdin's projections of the states", "program": "our DFT code", "known_error": "In our tests on 61 crystals, our DFT code and VASP agreed within 0.05 eV on a centre and 1 point on a share nine times in ten, but another choice of orbitals often changes a share by 10 to 60% of itself, and typically moves a centre by 0.1 eV, or by 0.3 for an early metal's d and 0.7 for a metal's p."}, "notes": ["Our DFT code projects the states on free atoms' orbitals, made orthogonal by Löwdin's method, and our own script averages over energy, so counts and shares are approximate.", "A shell's centre is the mean energy of the middle 80% of its filled states, over all its element's atoms, and its marks are the means around their 10% and 90% points. Its count includes its share of the bonds, so a formally empty shell has one too.", "What a shell has below the lowest energy that is counted, as in the 2s bands of N, O and F, is left out, so its count can be short.", "Energies are from the valence-band top, and states are counted down to −12 eV. A shell may have gaps between its marks, so its centre is a mean and needn't be a level. Weight in a distant band can pull a mark far out, and the centre too.", "The shares of the highest filled and the lowest empty state are means over any states that are degenerate with them. Those within 0.3 eV can differ, since a flatter band nearby can outweigh that state.", "The empty d shell of Ra is projected on for the shares, and not for the counts.", "The d shell of Ra is wide enough to take in part of the neighbours' states, so its weight in the filled states can be too high.", "The values leave out spin–orbit coupling.", "The remaining notes are on the crystal's structure and ground state.", "Nearly all the compounds of Ra from which the hull is built are copies of like elements' compounds, so a missing competing phase is likelier than usual.", "The gap in r²SCAN is typically 20 to 30% too narrow, by our tests."], "caution": "Some of these results are doubtful; see the notes after them.", "structure": {"cell": {"a": 7.007, "b": 7.02, "c": 9.157, "beta": 112.26}, "sites": [["Ra", "4a", 0, 0.1262, 0], ["Be", "4a", 0.0915, 0.3873, 0.6654], ["P", "4a", 0.4276, 0.1395, 0.835], ["O", "4a", 0.0828, 0.2074, 0.3406], ["O", "4a", 0.212, 0.1844, 0.7088], ["O", "4a", 0.4031, 0.1244, 0.9956], ["O", "4a", 0.4978, 0.0571, 0.2968], ["F", "4a", 0.2442, 0.4557, 0.1557]], "relaxed_in": "r²SCAN", "starting_structure": "a guess, made by putting other elements into another crystal's structure, with its cell estimated from like compounds, by learned potentials and a fit to DFT's volumes"}, "values": {"filled_shells": {"P 3p": {"electrons_per_atom": 1.1, "centre_eV": -4.71, "lower_mark_eV": -6.2, "upper_mark_eV": -2.4}, "O 2p": {"electrons_per_atom": 5.1, "centre_eV": -2.36, "lower_mark_eV": -6.1, "upper_mark_eV": -0.2}, "F 2p": {"electrons_per_atom": 5.7, "centre_eV": -2.84, "lower_mark_eV": -4.2, "upper_mark_eV": -1.5}}, "shares_within_0.3_eV_of_the_valence_band_top_percent": {"O 2p": 94, "Ra 6d": 2, "F 2p": 1, "the rest": 3}, "shares_within_0.3_eV_of_the_conduction_band_bottom_percent": {"Ra 6d": 3, "O 2p": 2, "the rest": 94}, "shares_of_the_highest_filled_state_percent": {"O 2p": 96, "Ra 6d": 1, "F 2p": 1, "the rest": 3}, "shares_of_the_lowest_empty_state_percent": {"Ra 6d": 2, "O 2p": 1, "the rest": 97}}, "ground_state": {"method": "r²SCAN", "program": "our DFT code", "energy_above_hull_meV_per_atom": 0, "magnetic_order": "none"}, "notes_on_the_results": {"notes": ["The rest of the states lies in shells that aren't named, such as most elements' outer s, or in no orbital, as between the atoms. At the conduction-band bottom it is so large that the named shells are a poor description. Most metals' empty p shells aren't projected on, so their neighbours' counts and shares take in part of that weight."]}, "run_times": {"this_property": ["Our DFT code, r²SCAN single point with density of states, 2 runs (16 atoms, 108 k-points, 1,008-point k-mesh for the density of states): 51 to 82 s each on 16 vCPUs.", "Of these, the runs added for the analysis of the shells (methods run: r²SCAN) used 22 vCPU-minutes.", "Of these, the runs added for the analysis of the band edges (methods run: r²SCAN) used 14 vCPU-minutes.", "A calculation may also rest on runs that weren't added for it."]}}